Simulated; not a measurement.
{"material": "R-3c ScBO₃(10-14) on I4₁/a HfGeO₄(001)", "family": "junctions of semiconductors and insulators", "design": {"substrate": "HfGeO4", "film": "ScBO3", "fit": 1}, "method": "One abrupt interface between two stoichiometric slabs in vacuum, at 0 K, with the film strained to the substrate. Indices are on the axes of each space group's standard setting. Each crystal was relaxed beforehand in r²SCAN+rVV10 in VASP. The learned potential PET-MAD ranked its faces and endings, and with D3 chose the arrangement, and but for magnetic metals and some other magnets set the film's thinning and inner displacements and each slab's far face, which DFT holds as they are. r²SCAN+rVV10 in our DFT code (PAW, 480 eV, dipole correction) relaxed up to 6 Å on each side of the interface, and the same atoms of each slab alone, for up to three pairs of endings. The values are those of the pair with the highest work of separation less the cost of its two cuts, which is the potential's less what the bare slabs gain in DFT. Band edges are those of the unstrained bulk crystals in HSE06, plus any spin–orbit shift from r²SCAN in VASP, lined up by the atoms' potentials in each slab's middle, and followed to the interface along any field there.", "check_against_measurements": {"summary": "The valence offsets were compared with published measurements on 103 pairs, whatever face was measured, and the conduction offsets on 40, many of them derived from measured gaps. They were 0.91 and 0.93 eV off (root mean square). Half of the valence offsets were within 0.38 eV, but 19 missed by over 1 eV, and the worst by 3.9 eV. Sorted afterwards, those with a face that is said to be made neutral by a partly filled plane, or with a warning of a field, did no better than predicting no change, and those with a gap of over 6 eV were about 1.2 eV off. The work and the dipole are unchecked. About a fifth of the library was added after this comparison: most of its magnets, ordered alloys and semimetals, every crystal of over 24 atoms, and those with Pr, Nd or a noble gas.", "properties": {"valence offset": {"bar": "missed, with a mean error in a change of 0.92 eV, against a bar of 0.35 and 1.76 for predicting no change", "least_change_taken_as_resolved": "0.95 eV"}, "conduction offset": {"bar": "missed, with a mean error in a change of 0.70 eV, against a bar of 0.35 and 1.42 for predicting no change", "least_change_taken_as_resolved": "0.95 eV"}}}, "known_limit": "Our DFT code often warns that a k-mesh, which is shifted off Γ, lacks the crystal's symmetry. For 107 bulk crystals with that warning, the HSE06 gaps were within 0.1 eV of VASP's. Its effect on the slabs is untested.", "warnings": ["Nothing tests how far the two crystals would react in time, or whether this interface could be grown. Other faces, endings or oxygen contents can give very different values."], "substrate": {"formula": "HfGeO4", "space_group": "I4_1/a", "lattice_lengths_A": [4.846, 4.846, 10.453], "face": "(001)", "cells_in_the_ending": 1, "outer_planes_before_relaxing": "O₂, HfGe at 0.9 Å, O₂ at 1.7 Å, O₂ at 2.6 Å", "on_the_relaxed_bare_face": "each element's outermost atom lies at a depth of 0.0 Å for O, 0.7 Å for Ge and 1.0 Å for Hf", "hse06_gap_eV": 6.24, "r2scan_rvv10_gap_without_spin_orbit_coupling_eV": 5.04, "spin_orbit_coupling_included": true, "bare_ionisation_energy_eV": 8.93, "bare_electron_affinity_eV": 2.69}, "film": {"formula": "ScBO3", "space_group": "R-3c", "lattice_lengths_A": [4.764, 4.764, 15.254], "face": "(10-14)", "cells_in_the_ending": 1, "outer_planes_before_relaxing": "O₂, Sc₂B₂O₂ at 0.8 Å, O₂ at 1.6 Å, O₂ at 2.8 Å", "on_the_relaxed_bare_face": "each element's outermost atom lies at a depth of 0.0 Å for O, 0.7 Å for B and 0.8 Å for Sc", "note": "The lattice lengths are the unstrained crystal's, and the bare levels the strained film's.", "hse06_gap_eV": 6.32, "r2scan_rvv10_gap_without_spin_orbit_coupling_eV": 4.82, "spin_orbit_coupling_included": false, "bare_ionisation_energy_eV": 8.48, "bare_electron_affinity_eV": 2.17}, "fit": "2 cells of ScBO₃(10-14) on 3 of HfGeO₄(001), with [1-210] along [100], in 70.4 Å² and 266 atoms; the film is strained by +1.7% and −3.0% in the plane and +0.9% along its normal", "values": {"valence_offset_eV": 0.31, "conduction_offset_eV": 0.39, "work_of_separation_J_per_m2": 0.98, "shortest_distance_across_A": 1.91, "interface_dipole_eV": -0.13, "alignment": "staggered (type II), with the lower conduction edge in HfGeO₄ and the higher valence edge in ScBO₃"}, "standard_errors": {}, "definitions": {"valence_offset_eV": "The film's valence edge less the substrate's.", "conduction_offset_eV": "The film's conduction edge less the substrate's.", "work_of_separation_J_per_m2": "The energy to part the interface into two relaxed slabs, with the film still strained.", "shortest_distance_across_A": "The shortest distance between an atom of the substrate and one of the film.", "interface_dipole_eV": "How far joining raises the film's levels against the substrate's, from where a common vacuum level puts them."}, "search": ["the learned potential PET-MAD, with D3's dispersion, relaxed 32 placings, and has a work of separation of 0.92 J/m² for this one", "HfGeO₄ ends, before relaxing and in one cell of its face, in O₂, HfGe at 0.9 Å, O₂ at 1.7 Å, O₂ at 2.6 Å", "ScBO₃ ends, before relaxing and in one cell of its face, in O₂, Sc₂B₂O₂ at 0.8 Å, O₂ at 1.6 Å, O₂ at 2.8 Å"], "other_endings": [], "bonding": "shortest distance across 1.91 Å (Sc–O, the film's atom first); contacts within 1.17 times their covalent radii and 0.7 Å of both atoms' shortest: Sc–O 5.7 per nm² at 1.91–2.28 Å, O–Hf 4.3 per nm² at 1.97–2.21 Å", "structure": {"cell_A": [[4.846, 0.0, 0.0], [0.0, 14.537, 0.0], [0.0, 0.0, 50.4]], "symbols": "O O Hf Ge O O O O Hf Ge O O O O Hf Ge O O O O Hf Ge O O O O Hf Ge O O O O Hf Ge O O O O Hf Ge O O O O Hf Ge O O O O Hf Ge O O O O Hf Ge O O O O Hf Ge O O O O Hf Ge O O O O Hf Ge O O O O Hf Ge O O O O Hf Ge O O O O Hf Ge O O O O Hf Ge O O O O Hf Ge O O O O Hf Ge O O O O Hf Ge O O O O Hf Ge O O O O Sc Sc B B O O O O O O Sc Sc B B O O O O O O Sc Sc B B O O O O O O Sc Sc B B O O O O O O Sc Sc B B O O O O O O Sc Sc B B O O O O O O Sc Sc B B O O O O O O Sc Sc B B O O O O O O Sc Sc B B O O O O O O Sc Sc B B O O O O O O Sc Sc B B O O O O O O Sc Sc B B O O O O O O Sc Sc B B O O O O O O Sc Sc B B O O O O", "substrate_atoms": 126, "positions_from_the_learned_potential_A": [[3.8, 3.6, 6.55], [1.05, 1.24, 6.55], [2.42, 2.42, 7.52], [0.0, 14.53, 7.27], [3.6, 0.88, 8.22], [1.24, 3.97, 8.22], [1.32, 1.58, 9.24], [3.52, 3.27, 9.24], [2.42, 14.54, 10.05], [4.85, 2.42, 10.05], [0.84, 3.73, 10.9], [4.0, 1.12, 10.9], [1.58, 1.12, 11.82], [3.26, 3.72, 11.82], [0.0, 0.0, 12.68], [2.42, 2.42, 12.68], [1.12, 3.26, 13.55], [3.72, 1.58, 13.55], [3.72, 4.01, 14.43], [1.12, 0.84, 14.43], [0.0, 2.42, 15.3], [2.42, 0.0, 15.3], [3.26, 1.3, 16.16], [1.58, 3.54, 16.16], [4.01, 3.54, 17.05], [0.84, 1.3, 17.05], [2.42, 2.42, 17.91], [0.0, 0.0, 17.91], [3.55, 0.85, 18.76], [1.27, 4.0, 18.78], [1.29, 1.65, 19.72], [3.54, 3.32, 19.62], [2.47, 0.03, 20.5], [4.84, 2.53, 20.53], [0.71, 3.86, 21.47], [3.89, 1.34, 21.36], [1.64, 0.88, 22.3], [3.11, 3.66, 22.34], [0.3, 14.11, 23.29], [2.82, 1.99, 23.08], [1.81, 2.4, 24.41], [4.11, 1.14, 23.9], [3.8, 8.45, 6.55], [1.05, 6.09, 6.55], [2.42, 7.27, 7.52], [0.0, 4.84, 7.27], [3.6, 5.72, 8.22], [1.24, 8.81, 8.22], [1.32, 6.42, 9.24], [3.52, 8.11, 9.24], [2.42, 4.84, 10.05], [4.85, 7.27, 10.05], [0.84, 8.58, 10.9], [4.0, 5.96, 10.9], [1.58, 5.97, 11.82], [3.26, 8.57, 11.82], [0.0, 4.85, 12.68], [2.42, 7.27, 12.68], [1.12, 8.11, 13.55], [3.72, 6.43, 13.55], [3.72, 8.85, 14.43], [1.12, 5.68, 14.43], [0.0, 7.27, 15.3], [2.42, 4.85, 15.3], [3.26, 6.15, 16.16], [1.58, 8.39, 16.16], [4.01, 8.39, 17.05], [0.84, 6.15, 17.05], [2.42, 7.27, 17.91], [0.0, 4.85, 17.91], [3.5, 5.68, 18.74], [1.33, 8.85, 18.77], [1.21, 6.41, 19.78], [3.61, 8.1, 19.78], [2.35, 4.78, 20.49], [0.01, 7.25, 20.8], [0.91, 8.68, 21.45], [3.67, 6.02, 21.43], [1.01, 6.39, 22.43], [3.44, 8.5, 22.5], [4.45, 4.95, 23.17], [2.2, 7.45, 23.24], [1.37, 8.67, 24.22], [2.99, 6.1, 24.06], [3.8, 13.3, 6.55], [1.05, 10.93, 6.55], [2.42, 12.11, 7.52], [0.0, 9.69, 7.27], [3.6, 10.57, 8.22], [1.24, 13.66, 8.22], [1.32, 11.27, 9.24], [3.52, 12.96, 9.24], [2.42, 9.69, 10.05], [4.85, 12.11, 10.05], [0.84, 13.42, 10.9], [4.0, 10.81, 10.9], [1.58, 10.81, 11.82], [3.26, 13.42, 11.82], [0.0, 9.69, 12.68], [2.42, 12.11, 12.68], [1.12, 12.95, 13.55], [3.72, 11.28, 13.55], [3.72, 13.7, 14.43], [1.12, 10.53, 14.43], [0.0, 12.11, 15.3], [2.42, 9.69, 15.3], [3.26, 10.99, 16.16], [1.58, 13.24, 16.16], [4.01, 13.24, 17.05], [0.84, 10.99, 17.05], [2.42, 12.11, 17.91], [0.0, 9.69, 17.91], [3.56, 10.52, 18.77], [1.29, 13.71, 18.8], [1.35, 11.25, 19.64], [3.6, 12.96, 19.59], [2.47, 9.67, 20.5], [0.06, 12.15, 20.45], [1.08, 13.2, 21.41], [4.07, 10.84, 21.34], [1.83, 10.75, 22.41], [3.53, 13.52, 22.03], [0.05, 9.89, 23.19], [2.82, 12.14, 22.86], [1.97, 13.02, 24.08], [4.41, 11.87, 23.63], [3.66, 7.7, 43.85], [0.57, 11.33, 43.85], [2.04, 12.36, 43.0], [2.19, 8.73, 43.0], [4.6, 10.54, 43.13], [4.47, 6.9, 43.13], [3.21, 10.58, 43.22], [1.02, 6.94, 43.22], [0.35, 9.62, 42.25], [3.88, 5.99, 42.25], [1.42, 12.07, 41.07], [2.81, 8.44, 41.07], [4.56, 9.4, 40.28], [4.51, 5.76, 40.28], [2.12, 7.57, 40.25], [2.11, 11.2, 40.25], [0.74, 7.56, 40.27], [3.48, 11.2, 40.26], [2.82, 6.72, 39.43], [1.41, 10.36, 39.43], [3.83, 9.12, 38.28], [0.4, 12.75, 38.28], [2.12, 6.46, 37.45], [2.11, 10.09, 37.45], [4.55, 11.91, 37.45], [4.52, 8.27, 37.45], [3.17, 11.91, 37.45], [1.06, 8.27, 37.45], [0.4, 11.06, 36.61], [3.83, 7.43, 36.61], [1.4, 6.18, 35.46], [2.82, 9.81, 35.46], [4.54, 10.78, 34.62], [4.54, 7.15, 34.62], [2.13, 8.97, 34.62], [2.1, 12.6, 34.62], [0.75, 8.97, 34.62], [3.48, 12.6, 34.62], [2.83, 8.12, 33.79], [1.4, 11.76, 33.79], [3.83, 10.51, 32.63], [0.4, 6.87, 32.63], [2.12, 7.84, 31.8], [2.11, 11.48, 31.8], [4.55, 6.03, 31.8], [4.52, 9.66, 31.8], [3.17, 6.03, 31.8], [1.06, 9.66, 31.8], [0.4, 12.45, 30.96], [3.83, 8.82, 30.97], [1.45, 7.6, 29.83], [2.82, 11.23, 29.81], [4.51, 12.15, 28.93], [4.58, 8.52, 28.98], [2.14, 10.36, 28.98], [2.15, 6.74, 29.0], [0.76, 10.37, 28.95], [3.53, 6.74, 29.02], [2.86, 9.52, 28.17], [1.46, 5.91, 28.17], [3.76, 11.77, 26.8], [0.53, 8.27, 27.02], [2.19, 9.21, 26.2], [1.99, 12.88, 26.13], [4.69, 7.37, 26.21], [4.5, 10.95, 25.97], [3.31, 7.46, 26.25], [1.04, 10.99, 25.98], [0.52, 6.45, 25.47], [3.88, 9.98, 25.17], [3.66, 0.43, 43.85], [0.57, 4.06, 43.85], [2.04, 5.09, 43.0], [2.19, 1.46, 43.0], [4.6, 3.27, 43.13], [4.47, 14.17, 43.13], [3.21, 3.31, 43.22], [1.02, 14.21, 43.22], [0.35, 2.35, 42.25], [3.88, 13.26, 42.25], [1.42, 4.8, 41.07], [2.81, 1.17, 41.07], [4.56, 2.13, 40.28], [4.51, 13.03, 40.28], [2.12, 0.3, 40.25], [2.11, 3.94, 40.25], [0.74, 0.3, 40.27], [3.48, 3.93, 40.26], [2.82, 13.99, 39.43], [1.41, 3.09, 39.43], [3.83, 1.85, 38.28], [0.4, 5.48, 38.28], [2.12, 13.72, 37.45], [2.11, 2.82, 37.45], [4.55, 4.64, 37.45], [4.52, 1.0, 37.45], [3.17, 4.64, 37.45], [1.06, 1.0, 37.45], [0.4, 3.8, 36.61], [3.83, 0.16, 36.61], [1.4, 13.45, 35.46], [2.82, 2.54, 35.46], [4.54, 3.52, 34.62], [4.54, 14.42, 34.62], [2.13, 1.7, 34.62], [2.1, 5.33, 34.62], [0.75, 1.7, 34.62], [3.48, 5.33, 34.62], [2.83, 0.86, 33.79], [1.4, 4.49, 33.79], [3.83, 3.24, 32.63], [0.4, 14.14, 32.63], [2.12, 0.58, 31.8], [2.11, 4.21, 31.8], [4.55, 13.3, 31.8], [4.52, 2.39, 31.8], [3.17, 13.3, 31.8], [1.06, 2.39, 31.8], [0.4, 5.18, 30.96], [3.83, 1.55, 30.97], [1.39, 0.29, 29.81], [2.83, 3.97, 29.84], [4.59, 4.9, 28.98], [4.5, 1.29, 28.99], [2.13, 3.1, 29.05], [2.07, 13.98, 28.97], [0.75, 3.07, 29.07], [3.45, 13.95, 28.96], [2.8, 2.23, 28.23], [1.35, 13.15, 28.13], [3.87, 4.6, 27.06], [0.16, 1.21, 26.94], [1.94, 2.0, 26.27], [2.29, 5.65, 26.16], [4.35, 0.27, 26.17], [4.74, 4.16, 26.1], [2.99, 0.16, 26.26], [1.2, 3.93, 26.42], [0.26, 13.92, 25.45], [4.26, 3.93, 24.84]], "relaxed_positions_A": [[3.8, 3.6, 6.55], [1.05, 1.24, 6.55], [2.42, 2.42, 7.52], [0.0, 14.53, 7.27], [3.6, 0.88, 8.22], [1.24, 3.97, 8.22], [1.32, 1.58, 9.24], [3.52, 3.27, 9.24], [2.42, 14.54, 10.05], [4.85, 2.42, 10.05], [0.84, 3.73, 10.9], [4.0, 1.12, 10.9], [1.58, 1.12, 11.82], [3.26, 3.72, 11.82], [0.0, 0.0, 12.68], [2.42, 2.42, 12.68], [1.12, 3.26, 13.55], [3.72, 1.58, 13.55], [3.72, 4.01, 14.43], [1.12, 0.84, 14.43], [0.0, 2.42, 15.3], [2.42, 0.0, 15.3], [3.26, 1.3, 16.16], [1.58, 3.54, 16.16], [4.01, 3.54, 17.05], [0.84, 1.3, 17.05], [2.42, 2.42, 17.91], [0.0, 0.0, 17.91], [3.55, 0.86, 18.75], [1.27, 4.0, 18.78], [1.29, 1.64, 19.7], [3.54, 3.32, 19.62], [2.47, 0.03, 20.5], [4.85, 2.53, 20.53], [0.72, 3.85, 21.46], [3.9, 1.33, 21.35], [1.63, 0.89, 22.29], [3.12, 3.66, 22.35], [0.31, 14.12, 23.29], [2.82, 2.0, 23.08], [1.8, 2.38, 24.42], [4.11, 1.13, 23.9], [3.8, 8.45, 6.55], [1.05, 6.09, 6.55], [2.42, 7.27, 7.52], [0.0, 4.84, 7.27], [3.6, 5.72, 8.22], [1.24, 8.81, 8.22], [1.32, 6.42, 9.24], [3.52, 8.11, 9.24], [2.42, 4.84, 10.05], [4.85, 7.27, 10.05], [0.84, 8.58, 10.9], [4.0, 5.96, 10.9], [1.58, 5.97, 11.82], [3.26, 8.57, 11.82], [0.0, 4.85, 12.68], [2.42, 7.27, 12.68], [1.12, 8.11, 13.55], [3.72, 6.43, 13.55], [3.72, 8.85, 14.43], [1.12, 5.68, 14.43], [0.0, 7.27, 15.3], [2.42, 4.85, 15.3], [3.26, 6.15, 16.16], [1.58, 8.39, 16.16], [4.01, 8.39, 17.05], [0.84, 6.15, 17.05], [2.42, 7.27, 17.91], [0.0, 4.85, 17.91], [3.51, 5.68, 18.74], [1.33, 8.86, 18.76], [1.21, 6.41, 19.77], [3.61, 8.11, 19.78], [2.35, 4.78, 20.5], [0.01, 7.25, 20.8], [0.91, 8.68, 21.45], [3.67, 6.01, 21.43], [1.01, 6.39, 22.43], [3.44, 8.5, 22.5], [4.45, 4.96, 23.19], [2.2, 7.45, 23.25], [1.35, 8.66, 24.23], [2.98, 6.1, 24.07], [3.8, 13.3, 6.55], [1.05, 10.93, 6.55], [2.42, 12.11, 7.52], [0.0, 9.69, 7.27], [3.6, 10.57, 8.22], [1.24, 13.66, 8.22], [1.32, 11.27, 9.24], [3.52, 12.96, 9.24], [2.42, 9.69, 10.05], [4.85, 12.11, 10.05], [0.84, 13.42, 10.9], [4.0, 10.81, 10.9], [1.58, 10.81, 11.82], [3.26, 13.42, 11.82], [0.0, 9.69, 12.68], [2.42, 12.11, 12.68], [1.12, 12.95, 13.55], [3.72, 11.28, 13.55], [3.72, 13.7, 14.43], [1.12, 10.53, 14.43], [0.0, 12.11, 15.3], [2.42, 9.69, 15.3], [3.26, 10.99, 16.16], [1.58, 13.24, 16.16], [4.01, 13.24, 17.05], [0.84, 10.99, 17.05], [2.42, 12.11, 17.91], [0.0, 9.69, 17.91], [3.56, 10.52, 18.76], [1.29, 13.71, 18.79], [1.35, 11.25, 19.64], [3.61, 12.96, 19.58], [2.47, 9.67, 20.51], [0.06, 12.14, 20.45], [1.08, 13.21, 21.41], [4.07, 10.84, 21.34], [1.83, 10.75, 22.42], [3.53, 13.51, 22.02], [0.05, 9.89, 23.2], [2.82, 12.14, 22.87], [1.98, 13.04, 24.08], [4.42, 11.86, 23.64], [3.65, 7.72, 43.85], [0.57, 11.35, 43.86], [2.04, 12.37, 43.0], [2.18, 8.74, 43.0], [4.59, 10.55, 43.14], [4.47, 6.92, 43.14], [3.2, 10.59, 43.22], [1.02, 6.96, 43.22], [0.34, 9.64, 42.25], [3.88, 6.0, 42.26], [1.41, 12.08, 41.07], [2.81, 8.45, 41.07], [4.55, 9.41, 40.28], [4.51, 5.78, 40.28], [2.11, 7.58, 40.25], [2.11, 11.22, 40.25], [0.74, 7.58, 40.27], [3.48, 11.21, 40.27], [2.82, 6.74, 39.44], [1.4, 10.37, 39.44], [3.82, 9.13, 38.28], [0.4, 12.77, 38.29], [2.11, 6.47, 37.45], [2.11, 10.1, 37.45], [4.55, 11.92, 37.45], [4.52, 8.29, 37.45], [3.16, 11.92, 37.45], [1.06, 8.29, 37.45], [0.4, 11.08, 36.62], [3.82, 7.44, 36.62], [1.4, 6.19, 35.46], [2.82, 9.83, 35.46], [4.53, 10.8, 34.63], [4.53, 7.16, 34.63], [2.12, 8.98, 34.63], [2.1, 12.61, 34.63], [0.74, 8.98, 34.63], [3.48, 12.61, 34.63], [2.82, 8.14, 33.79], [1.4, 11.77, 33.79], [3.82, 10.52, 32.64], [0.4, 6.89, 32.64], [2.11, 7.86, 31.8], [2.11, 11.49, 31.8], [4.55, 6.04, 31.8], [4.52, 9.67, 31.8], [3.16, 6.04, 31.8], [1.06, 9.67, 31.8], [0.4, 12.47, 30.97], [3.82, 8.83, 30.97], [1.44, 7.61, 29.83], [2.81, 11.24, 29.8], [4.5, 12.16, 28.94], [4.57, 8.53, 28.98], [2.13, 10.37, 28.98], [2.14, 6.75, 29.01], [0.75, 10.38, 28.95], [3.52, 6.74, 29.02], [2.85, 9.51, 28.18], [1.45, 5.92, 28.18], [3.75, 11.77, 26.79], [0.52, 8.26, 27.01], [2.18, 9.22, 26.21], [1.99, 12.89, 26.14], [4.68, 7.37, 26.19], [4.49, 10.96, 25.96], [3.3, 7.47, 26.24], [1.03, 11.0, 25.96], [0.5, 6.42, 25.46], [3.87, 9.98, 25.16], [3.65, 0.45, 43.85], [0.57, 4.08, 43.86], [2.04, 5.11, 43.0], [2.18, 1.47, 43.0], [4.59, 3.28, 43.14], [4.47, 14.18, 43.14], [3.2, 3.32, 43.22], [1.02, 14.23, 43.22], [0.34, 2.37, 42.25], [3.88, 13.27, 42.26], [1.41, 4.81, 41.07], [2.81, 1.18, 41.07], [4.55, 2.14, 40.28], [4.51, 13.04, 40.28], [2.11, 0.32, 40.25], [2.11, 3.95, 40.25], [0.74, 0.31, 40.27], [3.48, 3.94, 40.27], [2.82, 14.01, 39.44], [1.4, 3.1, 39.44], [3.82, 1.86, 38.28], [0.4, 5.5, 38.29], [2.11, 13.74, 37.45], [2.11, 2.84, 37.45], [4.55, 4.65, 37.45], [4.52, 1.02, 37.45], [3.16, 4.65, 37.45], [1.06, 1.02, 37.45], [0.4, 3.81, 36.62], [3.82, 0.17, 36.62], [1.4, 13.46, 35.46], [2.82, 2.56, 35.46], [4.53, 3.53, 34.63], [4.53, 14.43, 34.63], [2.12, 1.71, 34.63], [2.1, 5.35, 34.63], [0.74, 1.71, 34.63], [3.48, 5.35, 34.63], [2.82, 0.87, 33.79], [1.4, 4.5, 33.79], [3.82, 3.25, 32.64], [0.4, 14.16, 32.64], [2.11, 0.59, 31.8], [2.11, 4.22, 31.8], [4.55, 13.31, 31.8], [4.52, 2.41, 31.8], [3.16, 13.31, 31.8], [1.06, 2.41, 31.8], [0.4, 5.2, 30.97], [3.82, 1.56, 30.97], [1.39, 0.3, 29.81], [2.82, 3.99, 29.84], [4.58, 4.91, 29.0], [4.5, 1.29, 29.01], [2.12, 3.11, 29.05], [2.07, 13.99, 28.97], [0.74, 3.08, 29.08], [3.45, 13.96, 28.96], [2.8, 2.23, 28.24], [1.34, 13.16, 28.13], [3.85, 4.6, 27.07], [0.16, 1.21, 26.95], [1.94, 2.01, 26.29], [2.27, 5.66, 26.19], [4.34, 0.28, 26.17], [4.73, 4.16, 26.11], [2.98, 0.17, 26.26], [1.19, 3.93, 26.44], [0.26, 13.94, 25.44], [4.27, 3.92, 24.85]], "largest_force_eV_per_A": 0.073}, "run_times": ["structure search with the learned potential PET-MAD and D3 (266 atoms): 968 s on 16 vCPUs (Intel Xeon).", "r²SCAN+rVV10 potentials and edges of a bulk crystal in our DFT code, 2 runs (10 to 12 atoms): 5 to 6 s each on 16 vCPUs (AMD EPYC).", "HSE06 band edges of a bulk crystal in our DFT code, 2 runs (10 to 12 atoms): 11 s each on 16 vCPUs (AMD EPYC, Intel Xeon).", "r²SCAN+rVV10 relaxation of a slab in our DFT code, 3 runs (126 to 266 atoms): 131 to 1,220 s each on 16 vCPUs (AMD EPYC, Intel Xeon).", "r²SCAN+rVV10 single point of a slab in our DFT code, 3 runs (126 to 266 atoms): 93 to 463 s each on 16 vCPUs (AMD EPYC)."]}